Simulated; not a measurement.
{"interface": "coincidence interface of Al-terminated θ-CuAl2(001) with O-terminated α-quartz SiO2(0001)", "series": ["Clean interfaces of Al-terminated θ-CuAl2(001) with liners and caps", "Clean interfaces of conductors with O-terminated α-quartz SiO2(0001)"], "method": "Plane-wave PAW r²SCAN in our DFT code, at 0 K, with a smooth cutoff centred on 540 eV. The cell is a superlattice of 175 atoms and 108 Å², with no vacuum. The wire, CuAl2, has its own lattice, and its partner is strained to fit. The atoms and the period were relaxed with 3×2 k-points in the plane and 0.25 eV of Gaussian smearing. The works are from single points with 5×3 k-points and 0.2 eV, extrapolated to no smearing, each with a search for lower electronic states, magnetic ones included. The superlattice's k-points are staggered along z on purpose, for which our DFT code can warn of an asymmetric mesh. A parted cell has 13 Å of vacuum and a dipole correction, and was shaken and relaxed, with the atoms at the superlattice's second interface held. No reconstruction of a bare face was searched for. r²SCAN+rVV10, PBEsol and RPBE are single points on those structures, scaled to their own volumes of CuAl2.", "search": "The learned potentials PET-MAD-XS and PET-MAD proposed forms of a slab, in three independent searches. They made 144 relaxations and 208 short anneals, over translations of one crystal and over the number of CuAl2 formula units at the interface. DFT's low forms then had 8 anneals of 20 ps on another learned potential. The first three searches were then repeated from new seeds, and DFT's low forms had 48 more anneals, of 40 ps. The orientation and the partner's termination were chosen, and not searched. The interface was kept sharp, so mixing and reaction weren't tried. The wire's termination was chosen too, and it kept its formula, though a real interface may be richer in one of its elements. r²SCAN relaxed 39 of the forms. The lowest (on the finer mesh, where several were close), or a more symmetric one within 0.03 eV of it, was closed into the superlattice, whose second interface is as cut. That was relaxed again when shaken. Nothing there was over 0.05 eV lower.", "known_errors": "On the same structures of nine interfaces with small repeats and no magnetic metal, two of them with compound wires, VASP's r²SCAN (with rVV10 for one), on other k-points, gave works of separation within 0.05 J/m², and within 1.4%, of our DFT code's. In 12 interfaces with elemental wires that were drawn at random, and in five on SiO2, further anneals of twice the length, from another seed, found no form over 0.05 eV lower. No conductor's thickness was tested. A real liner is often amorphous, off its formula, oxidised or mixed with the wire, and a small cell has no widely spaced misfit dislocations.", "lab_check": "This sort missed its lab check, of works of adhesion. Differences between pairs were off by 1.35 J/m², or 143% of their measured size. Ours was the weakest of the one to three interfaces that we calculated for a pair. Those are at 0 K, and their bare faces can be far more reactive than real ones, while most measurements were made hot.", "doubts": ["The partner is strained by up to 3.5%, which a thick film wouldn't be.", "Some of these results are doubtful; see the notes after them."], "works": {"about": "The work of adhesion parts the two materials, and leaves a perfect face of CuAl2, for which any atoms come from or go to its bulk. Where the interface had moved the partner's atoms far, its face was also relaxed as cut, and the lower one counts. The work of separation leaves each face with the atoms that it had at the interface, in the nearest minimum, which needn't be their lowest. The last work parts the wire itself, and leaves its 18 nearest atoms in the cell on the partner, in the nearest minimum.", "work_of_adhesion_J_m2": {"r²SCAN": 5.77, "r²SCAN+rVV10": 6.04, "PBEsol": 5.45, "RPBE": 4.71}, "work_of_separation_J_m2": {"r²SCAN": 5.77, "r²SCAN+rVV10": 6.04, "PBEsol": 5.44, "RPBE": 4.71}, "work_of_parting_within_the_wire_J_m2": {"r²SCAN": 2.42, "r²SCAN+rVV10": 2.76, "PBEsol": 2.55, "RPBE": 1.85}, "bonds_that_the_partners_bare_face_formed_in_r²SCAN_A": {"O-O": [1.46, 1.61, 1.61, 1.61]}, "weaker_cut_by_the_works_of_separation_and_of_parting": {"within the wire": ["r²SCAN", "r²SCAN+rVV10", "PBEsol", "RPBE"]}}, "r²SCAN": {"surface_cells_of_wire_and_partner": [3, 5], "angle_between_their_shortest_lattice_vectors_deg": 15.0, "wire_strain_percent": 0, "partner_principal_strains_percent": [3.5, -0.4], "wire_thickness_A": 12.2, "partner_thickness_A": 10.4, "wire_atoms_in_a_full_layer": 18, "wire_atoms_added_at_the_interface": 0, "wires_outer_layers": [{"atoms": 18, "spacing_from_the_partners_first_layer_A": 1.9}], "pairs_across_the_interface": {"Al-O": {"shortest_A": 1.76, "within_2.24_A": {"pairs_per_nm2": 16.7, "mean_A": 1.89}}, "Al-Si": {"shortest_A": 2.87}, "Cu-O": {"shortest_A": 3.07}, "Cu-Si": {"shortest_A": 4.09}}, "layers": {"the wire's first layer": {"Al": {"atoms": 12, "range_of_heights_A": 0.95}, "Cu": {"atoms": 6, "range_of_heights_A": 0.56}}, "the partner's first layer": {"O": {"atoms": 5, "range_of_heights_A": 0.88}}, "the wire's middle": {"Al": {"atoms": 12}, "Cu": {"atoms": 10}}, "the partner's middle": {"O": {"atoms": 20}, "Si": {"atoms": 8}}}, "work_functions_of_the_bare_faces_eV": {"wire": 3.99}, "sum_of_the_sizes_of_the_atoms_moments_muB": {"joined": 0.0, "parted between the materials": 1.7, "parted within the wire": 0.0}, "with_more_or_fewer_of_the_wires_atoms": {"about": "These are on the relaxations' mesh, with atoms taken from or given to bulk CuAl2. The search's slabs have only about 8 Å of the wire, with a free face, and could slide and rebuild. Their silica's far side is bare and held as cut. "}}, "structure": {"about": "The superlattice's repeat, relaxed in r²SCAN, in Å. The interface is at z = 11.31, with the wire below it, and x is the wire's [010].", "cell": [[6.001, 6.001, 0.0], [-12.001, 6.001, 0.0], [0.117, 0.661, 22.618]], "atoms": ["Al 0.619 3.660 0.053", "Al -5.550 5.508 0.087", "Al 3.239 3.536 0.199", "Al -7.924 4.222 0.271", "Cu -5.971 8.107 0.367", "Cu 0.267 1.267 0.821", "Al -0.190 6.169 0.822", "Al 4.254 6.035 0.824", "Cu -5.810 2.960 0.870", "Al -7.875 6.956 1.012", "Cu -2.004 7.808 1.083", "Al -4.161 9.247 1.242", "Cu -3.740 4.125 1.244", "Cu -9.871 5.681 1.416", "Cu -1.141 3.580 1.748", "Cu -4.198 6.747 1.761", "Cu 1.935 7.027 1.810", "Cu -7.154 9.688 1.964", "Al -2.220 5.652 2.857", "Al 0.859 4.777 2.980", "Al -5.196 4.764 3.096", "Al -0.201 7.711 3.108", "Al -6.123 7.686 3.116", "Al -0.267 1.623 3.165", "Al 2.755 2.836 3.227", "Al -3.184 2.826 3.259", "Al -8.073 5.730 3.294", "Al -3.000 8.561 3.338", "Al 3.807 5.622 3.347", "Al -5.039 10.496 3.396", "Cu -10.179 6.691 4.170", "Cu -7.083 3.715 4.230", "Cu -1.100 3.732 4.239", "Cu 1.837 6.724 4.285", "Cu -4.136 6.672 4.346", "Cu -7.137 9.662 4.443", "Al -0.145 5.735 5.447", "Al -5.051 2.776 5.465", "Al -3.122 4.695 5.477", "Al 0.929 2.692 5.489", "Al -6.149 5.759 5.498", "Al -2.064 1.663 5.500", "Al -3.187 10.604 5.504", "Al -8.136 7.648 5.533", "Al -6.203 11.751 5.572", "Al -2.064 7.575 5.583", "Al -5.116 8.700 5.619", "Al 2.782 4.610 5.653", "Cu -1.108 9.681 6.583", "Cu -1.080 3.707 6.629", "Cu -10.133 6.646 6.684", "Cu 1.920 6.711 6.735", "Cu -4.135 6.703 6.798", "Cu -7.185 9.679 6.888", "Al -7.941 5.791 7.670", "Al -0.161 7.559 7.730", "Al -3.107 2.779 7.798", "Al -5.028 4.655 7.841", "Al -5.120 10.577 7.884", "Al 0.903 4.728 7.890", "Al -3.127 8.699 7.937", "Al -2.156 5.688 7.939", "Al 3.954 5.801 7.989", "Al -0.046 1.671 7.993", "Al -9.232 8.666 8.048", "Al -6.088 7.747 8.077", "Cu -0.983 9.556 8.877", "Cu -1.148 3.717 9.001", "Cu -10.028 6.387 9.100", "Cu 1.998 6.884 9.222", "Cu -4.112 6.772 9.375", "Cu -7.207 9.741 9.435", "Al -7.955 7.284 10.078", "Al -8.582 4.690 10.101", "Al -5.965 5.356 10.275", "Al 0.560 8.495 10.303", "Al -2.125 7.917 10.421", "Al 0.721 4.019 10.442", "Al -2.427 2.455 10.558", "Al -5.541 11.109 10.605", "Al 3.344 5.549 10.778", "Al -1.723 5.287 10.823", "Al -5.573 8.153 10.872", "Al -10.420 7.761 11.030", "O -5.333 3.950 11.512", "O -2.481 9.530 11.554", "O 4.128 7.119 11.709", "O -4.963 9.730 11.725", "O -2.755 3.970 11.744", "O -8.788 7.579 11.789", "O -0.175 5.006 11.790", "O -11.421 6.471 11.909", "O 2.336 5.334 12.205", "O -6.278 7.654 12.438", "Si -4.140 4.160 12.614", "Si -3.647 9.559 12.693", "Si -0.709 0.862 12.842", "Si 0.927 5.439 12.931", "Si -7.746 7.845 13.023", "O -4.279 5.645 13.206", "O -3.524 8.160 13.459", "O 0.462 6.883 13.526", "O -8.066 9.319 13.600", "O -0.441 2.218 13.635", "O -3.607 10.806 13.690", "O -4.192 3.083 13.806", "O 5.079 5.640 13.855", "O 0.950 4.378 14.153", "O -8.028 6.821 14.233", "Si -3.852 6.797 14.255", "Si 1.068 7.902 14.637", "Si -7.404 10.320 14.665", "Si 0.041 3.229 14.804", "Si -8.810 5.582 14.870", "O -2.510 6.275 14.988", "O -5.009 7.111 15.328", "O -6.189 9.518 15.394", "O -1.271 3.922 15.412", "O -7.746 4.548 15.472", "O 2.147 7.074 15.494", "O -0.068 8.537 15.598", "O 3.549 4.799 15.778", "O 0.881 2.420 15.902", "O -9.868 6.094 15.970", "Si -2.009 5.188 16.082", "Si -5.679 8.245 16.269", "Si -0.882 9.635 16.471", "Si 2.709 5.955 16.524", "O -3.291 4.522 16.792", "Si -10.500 7.289 16.870", "O -6.871 7.486 17.054", "O -1.004 5.984 17.059", "O 1.496 5.175 17.269", "O -5.863 4.583 17.289", "O -4.560 8.809 17.290", "O -1.935 8.930 17.493", "O 3.684 6.773 17.509", "O -11.686 6.669 17.769", "O -9.346 7.968 17.784", "Si -4.392 4.644 17.956", "Si 0.208 5.713 18.104", "Si -3.345 9.226 18.234", "Si -7.824 7.798 18.334", "Si 4.906 6.802 18.559", "O -4.056 6.058 18.683", "O -3.462 10.753 18.720", "O 0.741 7.045 18.800", "O -7.140 9.113 18.962", "O -4.255 3.451 19.004", "O -0.388 4.669 19.163", "O -1.132 2.186 19.367", "O -7.851 6.628 19.457", "O 4.685 5.617 19.610", "O -3.409 8.388 19.667", "Si 0.973 8.276 19.820", "Si -8.948 5.575 20.029", "Si -3.844 6.820 20.084", "Si -0.735 3.488 20.204", "Si -7.188 10.127 20.227", "O -0.461 8.734 20.315", "O -10.153 6.341 20.795", "O -2.442 6.659 20.939", "O 2.003 7.923 21.016", "O -5.091 6.608 21.023", "O -2.273 10.514 21.092", "O -8.457 9.690 21.110", "O -2.027 3.926 21.155", "O -5.868 10.186 21.176", "Al -1.923 8.589 21.187", "O 0.512 3.317 21.195", "Cu -9.641 8.009 22.038", "Al -5.250 11.638 22.083", "Al -2.028 5.475 22.258", "Al -3.192 2.905 22.272", "Cu 2.129 6.307 22.436"]}, "notes_on_the_results": {"doubts": ["The searches didn't all end on one form, so a lower one may have been missed.", "Every layer of the partner has left its own lattice, by 0.38 Å or more, so the values are for that distorted crystal.", "The bare, oxygen-rich face pairs its oxygens in ways that differ from case to case, and the lowest wasn't searched for, so its works may be high."]}, "run_times": ["search for the interface's forms with the learned potentials PET-MAD-XS and PET-MAD, 6 runs (157 atoms): 1,282 to 2,386 s each on 16 vCPUs (AMD EPYC, Intel Xeon).", "r²SCAN relaxation of a bulk crystal, in our DFT code, 2 runs (9 to 12 atoms): 9 to 36 s each on 8 vCPUs (AMD EPYC).", "r²SCAN relaxation, in our DFT code, 44 runs (154 to 175 atoms): 13 to 61 s each on one H200.", "anneals by molecular dynamics, and relaxations with a learned potential, and not DFT, 8 runs (154 to 160 atoms): 438 to 813 s each on one shared H100.", "r²SCAN relaxation, in our DFT code, 4 runs (154 to 169 atoms): 13 to 21 s each on one H100.", "r²SCAN single point, in our DFT code, 11 runs (157 to 175 atoms): 13 to 128 s each on one H200.", "search for the second interface's translation with the learned potential PET-MAD (175 atoms): 639 s on 8 vCPUs (AMD EPYC).", "r²SCAN+rVV10 relaxation of a bulk crystal, in our DFT code (12 atoms): 38 s on 8 vCPUs (AMD EPYC).", "r²SCAN+rVV10 single point, in our DFT code, 5 runs (175 atoms): 33 to 74 s each on one H200.", "PBEsol relaxation of a bulk crystal, in our DFT code (12 atoms): 36 s on 8 vCPUs (AMD EPYC).", "PBEsol single point, in our DFT code, 4 runs (175 atoms): 19 to 53 s each on one H200.", "RPBE relaxation of a bulk crystal, in our DFT code (12 atoms): 37 s on 8 vCPUs (AMD EPYC).", "RPBE single point, in our DFT code, 5 runs (175 atoms): 22 to 51 s each on one H200.", "PBEsol single point, in our DFT code (175 atoms): 29 s on one H100."]}